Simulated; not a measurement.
{"formula": "Ge2S3", "space_group": "Pnma", "property": "infrared spectrum", "method": {"name": "r²SCAN+rVV10, from the harmonic vibrations at Γ and the Born charges, with the response to a field in r²SCAN", "program": "dft", "known_error": "In our tests of r²SCAN on 200 measured infrared and Raman lines of 41 crystals, half of the frequencies were within 1.6% and nine in ten within 7%, soft ones worst, but no intensity was compared with a measurement."}, "notes": ["By symmetry, the optical modes are 10Ag + 5B1g + 10B2g + 5B3g, seen in Raman spectra alone; 9B1u + 4B2u + 9B3u, seen in infrared spectra alone; and 5Au, seen in neither.", "Only a few kinds of bond are examined in naming a mode's motion, so it may also stretch others.", "The lines are at their harmonic, transverse frequencies. Stability away from Γ wasn't calculated. Intensities are areas, averaged over directions and for a mole of the formula as it's written. A relative one has the largest as 100, and is null where symmetry forbids the line. Brackets give the direction of the field that is absorbed. Only the main shares of the kinetic energy are given."], "caution": "The crystal's structure or ground state is in some doubt; see the notes after the results.", "structure": {"cell": {"a": 8.741, "b": 3.472, "c": 13.639}, "sites": [["Ge", "4c", 0.0546, 0.25, 0.1631], ["Ge", "4c", 0.1523, 0.25, 0.5518], ["S", "4c", 0.025, 0.25, 0.3962], ["S", "4c", 0.1759, 0.25, -0.0011], ["S", "4c", 0.2664, 0.25, 0.709]], "relaxed_in": "r²SCAN+rVV10", "starting_structure": "a guess, made by putting other elements into another crystal's structure, and relaxing or resizing it with learned potentials"}, "values": {"infrared_active_lines": 22, "strongest_line_cm-1": 207, "its_intensity_km_per_mol": 625, "total_intensity_km_per_mol": 2069, "highest_polar_longitudinal_frequency_cm-1": 369, "lines": [{"frequency_cm-1": 33, "symmetry": "Au", "relative_intensity": null, "raman_active": false, "kinetic_energy": "Ge 62%, S 38%"}, {"frequency_cm-1": 41, "symmetry": "B1u (∥ c)", "relative_intensity": 0, "raman_active": false, "kinetic_energy": "Ge 63%, S 37%"}, {"frequency_cm-1": 47, "symmetry": "B3u (∥ a)", "relative_intensity": 0, "raman_active": false, "kinetic_energy": "Ge 71%, S 29%"}, {"frequency_cm-1": 52, "symmetry": "Ag", "relative_intensity": null, "raman_active": true, "kinetic_energy": "Ge 71%, S 29%"}, {"frequency_cm-1": 52, "symmetry": "B2g", "relative_intensity": null, "raman_active": true, "kinetic_energy": "Ge 70%, S 30%"}, {"frequency_cm-1": 62, "symmetry": "B1u (∥ c)", "relative_intensity": 2, "raman_active": false, "kinetic_energy": "Ge 70%, S 30%"}, {"frequency_cm-1": 72, "symmetry": "B1g", "relative_intensity": null, "raman_active": true, "kinetic_energy": "Ge 75%, S 25%"}, {"frequency_cm-1": 75, "symmetry": "B3u (∥ a)", "relative_intensity": 0, "raman_active": false, "kinetic_energy": "Ge 63%, S 37%"}, {"frequency_cm-1": 76, "symmetry": "B3g", "relative_intensity": null, "raman_active": true, "kinetic_energy": "Ge 77%, S 23%"}, {"frequency_cm-1": 92, "symmetry": "B2g", "relative_intensity": null, "raman_active": true, "kinetic_energy": "Ge 76%, S 24%"}, {"frequency_cm-1": 95, "symmetry": "Ag", "relative_intensity": null, "raman_active": true, "kinetic_energy": "Ge 77%, S 23%"}, {"frequency_cm-1": 97, "symmetry": "Ag", "relative_intensity": null, "raman_active": true, "kinetic_energy": "Ge 77%, S 23%"}, {"frequency_cm-1": 102, "symmetry": "B2u (∥ b)", "relative_intensity": 1, "raman_active": false, "kinetic_energy": "Ge 79%, S 21%"}, {"frequency_cm-1": 103, "symmetry": "Au", "relative_intensity": null, "raman_active": false, "kinetic_energy": "Ge 79%, S 21%"}, {"frequency_cm-1": 111, "symmetry": "B1g", "relative_intensity": null, "raman_active": true, "kinetic_energy": "Ge 85%, S 15%"}, {"frequency_cm-1": 112, "symmetry": "B3g", "relative_intensity": null, "raman_active": true, "kinetic_energy": "Ge 85%, S 15%"}, {"frequency_cm-1": 113, "symmetry": "B2g", "relative_intensity": null, "raman_active": true, "kinetic_energy": "Ge 76%, S 24%"}, {"frequency_cm-1": 168, "symmetry": "B3u (∥ a)", "relative_intensity": 0, "raman_active": false, "kinetic_energy": "Ge 75%, S 25%"}, {"frequency_cm-1": 173, "symmetry": "B1u (∥ c)", "relative_intensity": 2, "raman_active": false, "kinetic_energy": "Ge 71%, S 29%"}, {"frequency_cm-1": 191, "symmetry": "Au", "relative_intensity": null, "raman_active": false, "kinetic_energy": "S 87%", "motion": "stretches Ge–S"}, {"frequency_cm-1": 192, "symmetry": "B2u (∥ b)", "relative_intensity": 32, "raman_active": false, "kinetic_energy": "S 86%", "motion": "stretches Ge–S"}, {"frequency_cm-1": 202, "symmetry": "Ag", "relative_intensity": null, "raman_active": true, "kinetic_energy": "Ge 51%, S 49%"}, {"frequency_cm-1": 203, "symmetry": "B1g", "relative_intensity": null, "raman_active": true, "kinetic_energy": "S 99%"}, {"frequency_cm-1": 204, "symmetry": "B3g", "relative_intensity": null, "raman_active": true, "kinetic_energy": "S 99%"}, {"frequency_cm-1": 205, "symmetry": "B2g", "relative_intensity": null, "raman_active": true, "kinetic_energy": "Ge 66%, S 34%"}, {"frequency_cm-1": 207, "symmetry": "B2u (∥ b)", "relative_intensity": 100, "raman_active": false, "kinetic_energy": "S 72%, Ge 28%", "motion": "stretches Ge–S"}, {"frequency_cm-1": 207, "symmetry": "Au", "relative_intensity": null, "raman_active": false, "kinetic_energy": "S 72%, Ge 28%", "motion": "stretches Ge–S"}, {"frequency_cm-1": 222, "symmetry": "Ag", "relative_intensity": null, "raman_active": true, "kinetic_energy": "S 78%, Ge 22%"}, {"frequency_cm-1": 234, "symmetry": "B1u (∥ c)", "relative_intensity": 32, "raman_active": false, "kinetic_energy": "S 68%, Ge 32%", "motion": "stretches Ge–S"}, {"frequency_cm-1": 234, "symmetry": "B2g", "relative_intensity": null, "raman_active": true, "kinetic_energy": "S 92%", "motion": "stretches Ge–S"}, {"frequency_cm-1": 239, "symmetry": "B1g", "relative_intensity": null, "raman_active": true, "kinetic_energy": "S 77%, Ge 23%", "motion": "stretches Ge–S"}, {"frequency_cm-1": 239, "symmetry": "B3g", "relative_intensity": null, "raman_active": true, "kinetic_energy": "S 78%, Ge 22%", "motion": "stretches Ge–S"}, {"frequency_cm-1": 241, "symmetry": "B3u (∥ a)", "relative_intensity": 20, "raman_active": false, "kinetic_energy": "S 80%, Ge 20%", "motion": "stretches Ge–S"}, {"frequency_cm-1": 244, "symmetry": "B2u (∥ b)", "relative_intensity": 28, "raman_active": false, "kinetic_energy": "S 81%, Ge 19%", "motion": "stretches Ge–S"}, {"frequency_cm-1": 246, "symmetry": "Au", "relative_intensity": null, "raman_active": false, "kinetic_energy": "S 82%, Ge 18%", "motion": "stretches Ge–S"}, {"frequency_cm-1": 247, "symmetry": "B1g", "relative_intensity": null, "raman_active": true, "kinetic_energy": "S 85%, Ge 15%", "motion": "stretches Ge–S"}, {"frequency_cm-1": 248, "symmetry": "B3g", "relative_intensity": null, "raman_active": true, "kinetic_energy": "S 85%, Ge 15%", "motion": "stretches Ge–S"}, {"frequency_cm-1": 264, "symmetry": "B3u (∥ a)", "relative_intensity": 50, "raman_active": false, "kinetic_energy": "S 77%, Ge 23%", "motion": "stretches Ge–S"}, {"frequency_cm-1": 267, "symmetry": "B1u (∥ c)", "relative_intensity": 0, "raman_active": false, "kinetic_energy": "S 84%, Ge 16%", "motion": "stretches Ge–S"}, {"frequency_cm-1": 279, "symmetry": "B3u (∥ a)", "relative_intensity": 20, "raman_active": false, "kinetic_energy": "S 85%, Ge 15%", "motion": "stretches Ge–S"}, {"frequency_cm-1": 281, "symmetry": "Ag", "relative_intensity": null, "raman_active": true, "kinetic_energy": "S 76%, Ge 24%", "motion": "stretches Ge–S"}, {"frequency_cm-1": 290, "symmetry": "B1u (∥ c)", "relative_intensity": 9, "raman_active": false, "kinetic_energy": "S 84%, Ge 16%", "motion": "stretches Ge–S"}, {"frequency_cm-1": 293, "symmetry": "B2g", "relative_intensity": null, "raman_active": true, "kinetic_energy": "S 69%, Ge 31%", "motion": "stretches Ge–S"}, {"frequency_cm-1": 301, "symmetry": "B2g", "relative_intensity": null, "raman_active": true, "kinetic_energy": "S 87%", "motion": "stretches Ge–S"}, {"frequency_cm-1": 307, "symmetry": "Ag", "relative_intensity": null, "raman_active": true, "kinetic_energy": "S 78%, Ge 22%", "motion": "stretches Ge–S"}, {"frequency_cm-1": 321, "symmetry": "B1u (∥ c)", "relative_intensity": 0, "raman_active": false, "kinetic_energy": "S 98%"}, {"frequency_cm-1": 323, "symmetry": "Ag", "relative_intensity": null, "raman_active": true, "kinetic_energy": "S 73%, Ge 27%", "motion": "stretches Ge–S"}, {"frequency_cm-1": 324, "symmetry": "B3u (∥ a)", "relative_intensity": 3, "raman_active": false, "kinetic_energy": "S 93%", "motion": "stretches Ge–S"}, {"frequency_cm-1": 330, "symmetry": "B3u (∥ a)", "relative_intensity": 2, "raman_active": false, "kinetic_energy": "S 76%, Ge 24%", "motion": "stretches Ge–S"}, {"frequency_cm-1": 332, "symmetry": "B2g", "relative_intensity": null, "raman_active": true, "kinetic_energy": "S 80%, Ge 20%", "motion": "stretches Ge–S"}, {"frequency_cm-1": 336, "symmetry": "Ag", "relative_intensity": null, "raman_active": true, "kinetic_energy": "S 90%"}, {"frequency_cm-1": 336, "symmetry": "B1u (∥ c)", "relative_intensity": 4, "raman_active": false, "kinetic_energy": "S 67%, Ge 33%", "motion": "stretches Ge–S"}, {"frequency_cm-1": 338, "symmetry": "B2g", "relative_intensity": null, "raman_active": true, "kinetic_energy": "S 82%, Ge 18%", "motion": "stretches Ge–S"}, {"frequency_cm-1": 343, "symmetry": "Ag", "relative_intensity": null, "raman_active": true, "kinetic_energy": "S 81%, Ge 19%", "motion": "stretches Ge–S"}, {"frequency_cm-1": 348, "symmetry": "B2g", "relative_intensity": null, "raman_active": true, "kinetic_energy": "S 76%, Ge 24%", "motion": "stretches Ge–S"}, {"frequency_cm-1": 350, "symmetry": "B1u (∥ c)", "relative_intensity": 18, "raman_active": false, "kinetic_energy": "S 63%, Ge 37%", "motion": "stretches Ge–S"}, {"frequency_cm-1": 364, "symmetry": "B3u (∥ a)", "relative_intensity": 5, "raman_active": false, "kinetic_energy": "S 59%, Ge 41%", "motion": "stretches Ge–S"}]}, "ground_state": {"method": "r²SCAN+rVV10", "program": "dft", "energy_above_hull_meV_per_atom": 83, "magnetic_order": "none"}, "notes_on_the_results": {"notes": ["The Born charges, as means over directions and each element's atoms, are 3.02 for Ge and −2.02 for S. A line's dipole needn't follow from the mean Born charges, since their principal values run from 1.67 to 4.99 for Ge and from −2.79 to −1.02 for S.", "The remaining notes are on the crystal's structure and ground state.", "At its size, the gap in r²SCAN+rVV10 is typically 20 to 40% too narrow, by our tests, and can be under half the real one."]}, "run_times": {"this_property": ["r²SCAN+rVV10 finite-difference Γ-point phonons with their ground state (20 atoms, 96 k-points): 6.4 min on 16 vCPUs (Intel Xeon).", "r²SCAN DFPT permittivity and Born charges with their ground state (20 atoms, 96 k-points, further k-points of its own for the field's response): 2.4 min on 16 vCPUs (AMD EPYC).", "Together these used 2.3 vCPU-hours."]}}